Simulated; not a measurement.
{"reaction": "Ru(C2H5)Cp(CO)2 + HI → Ru(C2H5)I(CO)2 + CpH", "what": "Protolysis in the gas: the I of HI takes the place of Cp on Ru, and that leaves with its H.", "abbreviations": {"CpH": "cyclopentadiene, C5H6", "Cp": "cyclopentadienyl, C5H5"}, "about": "One reaction of two uncharged molecules in the gas. The first is a precursor for atomic layer or chemical vapour deposition, a fragment of one or the product of its earlier exchanges, and the other a co-reactant, etchant, by-product or radical that it may meet. Such reactions run where doses overlap, and are only analogues of those on a surface. The reaction was listed by rule, so the same pair may react faster in another way, and its molecules may never have been made. Each is taken as a monomer, though some, such as BH3 and many of Al's, dimerise. Formulas show which atoms are joined, and no multiple bonds.", "method": {"program": "PySCF 2.15.1, in Gaussian basis sets with density fitting. Elements beyond Kr have scalar-relativistic core potentials, and lighter ones no relativity.", "search": "The learned potential OrbMol-v2 searched each molecule's shapes, conformers and spins. It sought the path from random guesses with the bonds half made, and by drawing the free molecules together, and followed each saddle down on both sides. Isomers of one complex are taken to interconvert freely.", "structures": "The lowest few forms of each molecule and the lowest path's saddles were relaxed in ωB97X-D3(BJ), in def2-TZVP with def2-SVP on C and H. So were that path's intermediates, and the reactants' complex and the deepest one where the potential binds them by over 34 kJ/mol, in one whole spin. That functional also gave the harmonic vibrations (by finite differences), the dipoles, the Mayer bond orders and the Hirshfeld charges, whose free atoms are spherical, spin-restricted Hartree–Fock ones.", "energies": "Single points on those structures in def2-TZVPD, with no counterpoise correction. ωB97M-V is the main method, and each molecule has the spin that is lowest in it. Open shells are unrestricted, and so is a singlet saddle, pair's complex or molecule with a partly filled d shell, where ωB97X-D3(BJ) finds that lower. Those states were tested for stability only in that functional, from which the others start. The d⁰ molecules of Cr, Ru and Os were tested too, unless a doubt says otherwise, but are taken as open shells only where all four functionals prefer that by 8 kJ/mol or more, since exact exchange favours it. Other singlet molecules are restricted and untested. r²SCAN has no exact exchange, and usually puts barriers too low. Spin–orbit coupling is left out, but for the levels of free O, OH and halogen atoms, which are from separate first-order PBE0 runs in our DFT code.", "thermal_terms": "Ideal gases at 1 bar, of rigid rotors with unscaled harmonic vibrations, each in one conformer. The entropy of modes under about 100 cm⁻¹ is damped by Grimme's formula. All the methods share these terms.", "rates": "Transition-state theory from the free reactants over each saddle, with Eckart's tunnelling. That is in series with their meeting, as hard spheres 5 Å across, and with the products' parting, by detailed balance with such a meeting (or for a single product, with its falling apart at kT/h). They're forward rates, in the limit of high pressure, with any complex in a steady state. An error of 10 kJ/mol changes one eightfold at 300 °C. The shared entropies' error can be tenfold too, and isn't in the spread."}, "known_errors": ["Against measurements on small molecules, ωB97M-V missed three of our five marks. Its reaction enthalpies are off by 7 kJ/mol on average (8%) in 27 cases with no transition metal, which passed, and by 20 (24%) in 14 with one, which missed. Its 16 rates of abstraction are off threefold on average, which passed. Its 12 other rates are off twentyfold, and their changes between like cases by 106%, which missed. The worst are its only two of transition metals: Ti(NMe2)4 with NH3 is ten million times too slow, for no known reason, and Fe(CO)4 with H2, which changes spin, 20,000 times too fast. Its 20 activation energies are off by 7 kJ/mol (42%), which missed. In that order CCSD(T), which lacks that Ti case, is off by 6%, 16%, elevenfold, eightfold and 21%. Four more cases have no calculated rate. Nearly all the rates are of silanes and germanes, and none is of Mo, W, Ru, Rh or Ir, nor of an exchange between centres, a silylation, an addition to an oxo or a transfer of O.", "In 47 random cases with a rate, most of them small, a separate search from other random starts gave one over ten times higher in 1 (2%), by 300,000 times, and over ten times lower in 2.", "DFT refines only the potential's lowest saddle for a stage, unless that fails. "], "molecules": {"Ru(C2H5)Cp(CO)2": {"spin": "singlet", "reacting_bonds": ["Ru–C 2.25 Å, order 0.38; summed over that group's 5 donor atoms, 1.82"], "charges_e": ["Ru +0.33"], "dipole_D": 2.94, "symmetry_number": 1}, "HI": {"spin": "singlet", "reacting_bonds": ["H–I 1.61 Å, order 0.99"], "dipole_D": 0.51, "symmetry_number": 1}, "Ru(C2H5)I(CO)2": {"spin": "singlet", "reacting_bonds": ["Ru–I 2.61 Å, order 0.91"], "charges_e": ["Ru +0.31"], "dipole_D": 4.03, "symmetry_number": 1}, "CpH": {"spin": "singlet", "reacting_bonds": ["H–C 1.11 Å, order 0.92"], "dipole_D": 0.49, "symmetry_number": 2}}, "reaction_enthalpy_at_298_K_kJ_mol": {"ωB97M-V": 82.8, "PW6B95-D3(BJ)": 71.4, "PBE0-D3(BJ)": 68.9, "r²SCAN-D4": 69.7, "range": "13.9 kJ/mol, 19% of their mean size", "signs": "agree"}, "of_which_zero_point_kJ_mol": 7.4, "reaction_entropy_at_298_K_J_mol_K": 38.8, "ωB97M-V_reaction_free_energy_at_1_bar_kJ_mol": {"100 °C": 68.2, "200 °C": 64.4, "300 °C": 60.7, "400 °C": 57.1}, "paths": [{"whole_spin": "singlet", "tries": 224, "path": "The lowest found. A lower one may exist.", "stages": [{"imaginary_mode_cm-1": "420i", "enthalpy_over_the_free_reactants_at_298_K_kJ_mol": {"ωB97M-V": 112.5, "PW6B95-D3(BJ)": 106.3, "PBE0-D3(BJ)": 99.0, "r²SCAN-D4": 95.6, "range": "16.9 kJ/mol, 16% of their mean size", "signs": "agree"}, "of_which_zero_point_kJ_mol": 1.2, "entropy_at_298_K_J_mol_K": -147.9, "parting": ["Ru–C 2.27 Å, order 0.38; summed over that group's 5 donor atoms, 1.71", "H–I 2.20 Å, order 0.39"], "forming": ["Ru–I 3.75 Å, order 0.14", "H–C 1.26 Å, order 0.54"], "charge_on_the_first_reactants_atoms_e": 0.51, "structure_Å": "Ru 0.00 0.00 0.00; C 1.96 -0.36 -0.72; H 2.51 -0.84 0.11; H 1.86 -1.12 -1.51; C 2.78 0.81 -1.25; H 2.31 1.30 -2.11; H 2.96 1.58 -0.48; H 3.77 0.46 -1.58; C 0.11 -1.98 1.11; H 1.05 -2.37 1.49; C -0.78 -1.16 1.79; H -0.67 -0.80 2.81; C -1.95 -0.84 0.93; H -2.96 -0.86 1.34; C -1.63 -1.54 -0.34; H -2.27 -1.52 -1.23; C -0.42 -2.22 -0.23; H 0.06 -2.81 -1.00; C -0.27 1.04 -1.56; O -0.45 1.63 -2.52; C 0.72 1.49 0.93; O 1.15 2.35 1.53; I -2.74 2.48 0.64; H -2.02 0.40 0.73"}], "lowest_complexes_found": [{"what": "the products' complex", "enthalpy_over_the_free_reactants_at_298_K_kJ_mol": {"ωB97M-V": 6.1, "PW6B95-D3(BJ)": 8.7, "PBE0-D3(BJ)": 0.4, "r²SCAN-D4": 4.0, "range": "8.3 kJ/mol, of values near zero", "signs": "too near zero to tell"}, "entropy_at_298_K_J_mol_K": -148.5, "parting": ["Ru–C 2.41 Å, order 0.37; summed over that group's 5 donor atoms, 0.79", "H–I 4.31 Å, order 0.00"], "forming": ["Ru–I 2.70 Å, order 0.82", "H–C 1.11 Å, order 0.91"], "charge_on_the_first_reactants_atoms_e": 0.23}]}], "rates": {"°C": [100, 200, 300, 400], "log10_rate_constant_cm3_per_molecule_and_s": {"ωB97M-V": [-29.9, -26.5, -24.3, -22.7], "PW6B95-D3(BJ)": [-29.1, -25.8, -23.7, -22.2], "PBE0-D3(BJ)": [-28.0, -25.0, -23.1, -21.7], "r²SCAN-D4": [-27.6, -24.7, -22.8, -21.4], "range": [2.3, 1.8, 1.5, 1.3]}, "ωB97M-V_log10_chance_per_collision": [-20.3, -17.0, -14.8, -13.2], "ωB97M-V_limited_at_300_°C_by": "a saddle", "ωB97M-V_tunnelling_factor_at_the_highest_saddle": [1.1, 1.1, 1.1, 1.0]}, "run_times": ["search over shapes, conformers and spins, with the learned potential OrbMol-v2, 4 runs (2 to 22 atoms): 7 to 219 s each on 4 vCPUs (AMD EPYC, Intel Xeon).", "ωB97X-D3(BJ) relaxations and vibrations, and single points in four functionals, in PySCF, 2 runs (13 to 22 atoms): 2,054 to 4,046 s each on 8 vCPUs (AMD EPYC, Intel Xeon).", "ωB97X-D3(BJ) relaxations and vibrations, and single points in four functionals, in PySCF, 2 runs (2 to 11 atoms): 11 to 154 s each on 4 vCPUs (AMD EPYC).", "search for a reaction's path, with the learned potential OrbMol-v2, 2 runs (24 atoms): 983 to 1,666 s each on 16 vCPUs (Intel Xeon).", "ωB97X-D3(BJ) saddle search and vibrations, and single points in four functionals, in PySCF (24 atoms): 2,450 s on 16 vCPUs (AMD EPYC).", "ωB97X-D3(BJ) relaxation of a complex, its vibrations, and single points in four functionals, in PySCF (24 atoms): 3,818 s on 16 vCPUs (AMD EPYC)."]}